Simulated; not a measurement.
{"material": "Pm-3m AuZn(100) on R3c ZnSnO₃(11-20)", "family": "metals on semiconductors and insulators", "design": {"substrate": "ZnSnO3", "film": "AuZn", "fit": 1}, "method": "One abrupt interface between two stoichiometric slabs in vacuum, at 0 K, with the film strained to the substrate. Indices are on the axes of each space group's standard setting. Each crystal was relaxed beforehand in r²SCAN+rVV10 in VASP. The learned potential PET-MAD ranked its faces and endings, and with D3 chose the arrangement, and but for magnetic metals and some other magnets set the film's thinning and inner displacements and each slab's far face, which DFT holds as they are. r²SCAN+rVV10 in our DFT code (PAW, 480 eV, dipole correction) relaxed up to 6 Å on each side of the interface, and the same atoms of each slab alone, for up to three pairs of endings. The values are those of the pair with the highest work of separation less the cost of its two cuts, which is the potential's less what the bare slabs gain in DFT. Band edges are those of the unstrained bulk crystals in HSE06, plus any spin–orbit shift from r²SCAN in VASP, lined up by the atoms' potentials in each slab's middle, and followed to the interface along any field there.", "check_against_measurements": {"summary": "The barriers were compared with published measurements on 249 pairs, whatever face was measured and with a pair's two barriers related by its measured gap, and were 0.45 eV off for electrons and 0.53 for holes (root mean square), with the largest misses on wide gaps. Their differences between two substrates under one metal beat predicting none, though for electrons only narrowly without the gaps of over 5 eV, but those between two metals on one substrate didn't: they were 0.44 eV off against 0.38, though 70% of those measured at 0.2 eV or more had the right sign. The works were compared with those of 62 pairs, mostly from liquid drops on ceramics or glass and then raised by 28% (the median by which the solid metals' calculated surface energies exceed their liquids' measured surface tensions), and were 0.76 J/m² too high on average, most of all on nitrides, SiC and diamond, and their differences were worse than predicting none (1.04 against 0.54 J/m²). The dipole is unchecked. Where two metals' barriers were calculated to differ by 0.65 eV or more, the measured difference was typically a third of that, so a ranking of metals is the calculation's, and may not hold in real contacts. The 25 electron barriers that were calculated at 0.6 eV or less, with 1.5 eV or more for holes, were 0.5 eV too low on average. About a fifth of the library was added after this comparison: most of its magnets, ordered alloys and semimetals, every crystal of over 24 atoms, and those with Pr, Nd or a noble gas. Eleven electron barriers with those metals, seven of them Cr's, were then 0.77 eV off, or 0.43 without Cr on BN, which was 2.2 eV too low. Three more were stopped unfinished.", "properties": {"electron barrier": {"bar": "missed, with an error in a change of substrate of 0.63 eV, against a bar of 0.40 and 1.31 for predicting no change", "least_change_taken_as_resolved": "0.65 eV"}, "hole barrier": {"bar": "missed, with an error in a change of substrate of 0.80 eV, against a bar of 0.40 and 1.71 for predicting no change", "least_change_taken_as_resolved": "0.8 eV"}}, "failed": {"a barrier's change between two metals on one substrate": "an error of 0.44 eV, against a bar of 0.40 and 0.38 for predicting no change", "work of separation": "an error in a change of 1.04 J/m², against a bar of 0.45 and 0.54 for predicting no change"}}, "known_limit": "Against measurements of liquid metals on crystals with a gap, this method's works of separation did worse than predicting no change. They are those of ideal, clean faces, and can be many times the measured ones, above all on diamond, SiC and nitrides. Our DFT code often warns that a k-mesh, which is shifted off Γ, lacks the crystal's symmetry. For 107 bulk crystals with that warning, the HSE06 gaps were within 0.1 eV of VASP's. Its effect on the slabs is untested.", "warnings": ["Nothing tests how far the two crystals would react in time, or whether this interface could be grown. Other faces, endings or oxygen contents can give very different values."], "caution": "Some of these results are doubtful; see the notes after them.", "substrate": {"formula": "ZnSnO3", "space_group": "R3c", "lattice_lengths_A": [5.268, 5.268, 13.991], "face": "(11-20)", "cells_in_the_ending": 1, "outer_planes_before_relaxing": "O₃, Zn₂Sn₂ at 1.0 Å, O₃ at 1.9 Å, O₃ at 2.8 Å", "on_the_relaxed_bare_face": "each element's outermost atom lies at a depth of 0.0 Å for O, 0.9 Å for Zn and 1.1 Å for Sn", "hse06_gap_eV": 3.15, "r2scan_rvv10_gap_without_spin_orbit_coupling_eV": 1.97, "spin_orbit_coupling_included": true, "bare_ionisation_energy_eV": 8.79, "bare_electron_affinity_eV": 5.64}, "film": {"formula": "AuZn", "space_group": "Pm-3m", "lattice_lengths_A": [3.14, 3.14, 3.14], "face": "(100)", "cells_in_the_ending": 1, "outer_planes_before_relaxing": "Zn, Au at 1.6 Å", "on_the_relaxed_bare_face": "each element's outermost atom lies at a depth of 0.0 Å for Zn and 0.4 Å for Au", "note": "The lattice lengths are the unstrained crystal's, and the bare levels the strained film's.", "bare_work_function_eV": 4.3}, "fit": "9 cells of AuZn(100) on 2 of ZnSnO₃(11-20), with [010] along [1-100], in 85.1 Å² and 212 atoms; the film is strained by −1.0% and −3.1% in the plane and +4.0% along its normal", "values": {"electron_barrier_eV": -0.24, "hole_barrier_eV": 3.39, "work_of_separation_J_per_m2": 2.09, "shortest_distance_across_A": 1.92, "interface_dipole_eV": -1.1}, "standard_errors": {"electron_barrier_eV": 0.24, "hole_barrier_eV": 0.24, "interface_dipole_eV": 0.24}, "definitions": {"electron_barrier_eV": "The substrate's conduction edge less the Fermi level.", "hole_barrier_eV": "The Fermi level less the substrate's valence edge.", "work_of_separation_J_per_m2": "The energy to part the interface into two relaxed slabs, with the film still strained.", "shortest_distance_across_A": "The shortest distance between an atom of the substrate and one of the film.", "interface_dipole_eV": "How far joining raises the film's levels against the substrate's, from where a common vacuum level puts them.", "standard_errors": "Rough allowances for tied endings, a field in a slab, charge in r²SCAN's bands or a semimetal's gap on the k-mesh. They aren't statistical, and leave out the method's own error."}, "search": ["the learned potential PET-MAD, with D3's dispersion, relaxed 32 placings of 2 pairs of endings, and has a work of separation of 2.21 J/m² for this one", "ZnSnO₃ ends, before relaxing and in one cell of its face, in O₃, Zn₂Sn₂ at 1.0 Å, O₃ at 1.9 Å, O₃ at 2.8 Å", "AuZn ends, before relaxing and in one cell of its face, in Zn, Au at 1.6 Å"], "other_endings": ["in the same DFT with AuZn ending in Au, Zn at 1.6 Å, which ranks 1.03 J/m² behind: electron barrier 0.25 eV, hole barrier 2.90 eV, dipole −1.03 eV and work of separation 1.18 J/m², with a bare work function of 4.86 eV for AuZn and Au–O nearest across (its joined cell's furthest atom, of Au, moved 0.36 Å; less sure, for charge in r²SCAN's own bands)"], "bonding": "shortest distance across 1.92 Å (Zn–O, the film's atom first); contacts within 1.17 times their covalent radii and 0.7 Å of both atoms' shortest: Zn–O 9.4 per nm² at 1.92–2.11 Å, Zn–Sn 1.2 per nm² at 2.76 Å", "structure": {"cell_A": [[-4.984, 7.642, 0.0], [-6.152, -7.642, 0.0], [0.0, 0.0, 44.8]], "symbols": "O O O Zn Zn Sn Sn O O O O O O Zn Zn Sn Sn O O O O O O Zn Zn Sn Sn O O O O O O Zn Zn Sn Sn O O O O O O Zn Zn Sn Sn O O O O O O Zn Zn Sn Sn O O O O O O Zn Zn Sn Sn O O O O O O Zn Zn Sn Sn O O O O O O Zn Zn Sn Sn O O O O O O Zn Zn Sn Sn O O O O O O Zn Zn Sn Sn O O O O O O Zn Zn Sn Sn O O O O O O Zn Zn Sn Sn O O O O O O Zn Zn Sn Sn O O O Au Zn Au Zn Au Zn Au Zn Au Zn Au Zn Au Zn Au Zn Au Zn Au Zn Au Zn Au Zn Au Zn Au Zn Au Zn Au Zn Au Zn Au Zn Au Zn Au Zn Au Zn Au Zn Au Zn Au Zn Au Zn Au Zn Au Zn Au Zn Au Zn Au Zn Au Zn Au Zn Au Zn Au Zn Au Zn Au Zn", "substrate_atoms": 140, "positions_from_the_learned_potential_A": [[-7.38, -2.75, 7.03], [-4.9, 2.05, 7.34], [-9.09, -0.21, 7.41], [-5.47, 0.1, 8.04], [-6.3, -3.98, 7.91], [-3.16, 1.66, 8.23], [-8.8, -2.08, 8.16], [-2.99, 3.58, 8.86], [-4.6, 5.89, 8.84], [-1.39, 0.98, 9.03], [-4.17, 0.93, 9.84], [-7.96, -1.76, 9.97], [-6.45, -4.09, 9.96], [-8.61, -3.8, 10.75], [-8.31, -0.02, 10.8], [-6.05, -2.17, 10.68], [-6.39, -5.97, 10.74], [-6.19, -0.27, 11.47], [-2.11, 2.05, 11.58], [-3.89, 4.78, 11.77], [-7.26, -2.86, 12.34], [-4.9, 2.05, 12.53], [-8.96, -0.26, 12.62], [-5.57, -0.0, 13.38], [-5.86, -3.82, 13.38], [-3.02, 1.66, 13.38], [-8.88, -2.16, 13.38], [-3.1, 3.56, 14.13], [-4.61, 5.88, 14.22], [-1.4, 0.96, 14.41], [-4.19, 0.96, 14.97], [-7.98, -1.77, 15.16], [-6.47, -4.08, 15.26], [-2.49, 3.82, 16.01], [-8.35, -0.0, 16.01], [-6.09, -2.16, 16.01], [-6.38, -5.98, 16.01], [-6.17, -0.26, 16.76], [-2.12, 2.05, 16.85], [-3.9, 4.78, 17.05], [-7.26, -2.86, 17.61], [-4.9, 2.05, 17.8], [-8.96, -0.26, 17.89], [-5.57, -0.0, 18.64], [-5.86, -3.82, 18.64], [-3.02, 1.66, 18.64], [-8.88, -2.16, 18.64], [-3.1, 3.56, 19.4], [-4.61, 5.88, 19.49], [-1.42, 0.94, 19.72], [-4.19, 0.95, 20.25], [-8.0, -1.83, 20.46], [-6.39, -4.09, 20.54], [-8.65, -3.72, 21.27], [-8.37, -0.07, 21.25], [-6.06, -2.17, 21.28], [-6.39, -5.97, 21.28], [-6.29, -0.26, 21.98], [-2.12, 2.16, 22.1], [-3.88, 4.81, 22.48], [-7.24, -2.88, 22.88], [-5.01, 1.96, 23.06], [-9.07, -0.23, 23.17], [-5.72, -0.03, 23.83], [-5.71, -3.61, 23.87], [-3.06, 1.68, 23.76], [-8.79, -2.08, 24.08], [-3.7, 3.24, 24.9], [-4.72, 6.21, 25.06], [-1.63, 1.03, 25.06], [-6.79, 4.9, 7.03], [-5.48, -5.59, 7.34], [-3.52, -0.21, 7.41], [-11.04, 0.1, 8.04], [-5.72, 3.66, 7.91], [-8.73, 1.66, 8.23], [-3.23, -2.08, 8.16], [-3.58, -4.06, 8.86], [-5.18, -1.75, 8.84], [-6.96, 0.98, 9.03], [-9.74, 0.93, 9.84], [-2.39, -1.76, 9.97], [-5.87, 3.55, 9.96], [-8.02, 3.84, 10.75], [-2.74, -0.02, 10.8], [-5.47, 5.47, 10.68], [-5.81, 1.67, 10.74], [-0.62, -0.27, 11.47], [-7.68, 2.05, 11.58], [-4.48, -2.86, 11.77], [-6.68, 4.78, 12.34], [-5.48, -5.59, 12.53], [-3.39, -0.26, 12.62], [-0.0, -0.0, 13.38], [-5.28, 3.82, 13.38], [-8.58, 1.66, 13.38], [-3.31, -2.16, 13.38], [-3.68, -4.08, 14.13], [-5.19, -1.77, 14.22], [-6.97, 0.96, 14.41], [-9.76, 0.96, 14.97], [-2.41, -1.77, 15.16], [-5.88, 3.56, 15.26], [-3.08, -3.82, 16.01], [-2.78, -0.0, 16.01], [-5.51, 5.48, 16.01], [-5.8, 1.66, 16.01], [-0.61, -0.26, 16.76], [-7.68, 2.05, 16.85], [-4.48, -2.86, 17.05], [-6.68, 4.78, 17.61], [-5.48, -5.59, 17.8], [-3.39, -0.26, 17.89], [-0.0, -0.0, 18.64], [-5.28, 3.82, 18.64], [-8.58, 1.66, 18.64], [-3.31, -2.16, 18.64], [-3.68, -4.08, 19.4], [-5.19, -1.77, 19.49], [-6.99, 0.93, 19.67], [-9.76, 0.95, 20.28], [-2.41, -1.82, 20.46], [-5.81, 3.57, 20.54], [-3.1, -3.71, 21.28], [-2.81, -0.05, 21.23], [-5.48, 5.49, 21.29], [-5.84, 1.66, 21.21], [-0.7, -0.25, 22.05], [-7.72, 2.13, 22.04], [-4.45, -2.79, 22.41], [-6.63, 4.77, 22.89], [-5.61, -5.64, 23.22], [-3.47, -0.2, 23.15], [-0.19, 0.05, 23.91], [-5.23, 3.81, 23.77], [-8.59, 1.69, 23.75], [-3.19, -2.05, 24.14], [-3.91, -4.18, 24.72], [-5.29, -1.7, 24.76], [-7.07, 0.99, 24.83], [-4.99, 0.64, 37.77], [-5.46, -1.48, 36.28], [-4.98, 0.65, 34.59], [-5.46, -1.47, 32.98], [-5.04, 0.62, 31.35], [-5.48, -1.5, 29.68], [-4.87, 0.63, 27.98], [-5.52, -1.5, 26.63], [-7.6, -1.05, 37.77], [-8.07, -3.17, 36.28], [-7.59, -1.05, 34.59], [-8.06, -3.17, 32.98], [-7.56, -0.99, 31.35], [-7.98, -3.12, 29.83], [-7.64, -1.0, 28.16], [-8.12, -3.09, 26.58], [-4.05, 4.89, 37.77], [-4.52, 2.77, 36.28], [-4.04, 4.9, 34.59], [-4.51, 2.78, 32.98], [-4.03, 4.88, 31.39], [-4.62, 2.71, 29.79], [-4.02, 4.88, 28.34], [-4.35, 2.81, 26.67], [-3.33, -1.9, 37.77], [-3.8, -4.02, 36.28], [-3.32, -1.89, 34.59], [-3.8, -4.02, 32.98], [-3.37, -1.94, 31.36], [-3.8, -4.13, 29.61], [-3.31, -1.91, 28.17], [-3.78, -4.07, 26.65], [-5.94, -3.6, 37.77], [-6.41, -5.72, 36.28], [-5.93, -3.59, 34.59], [-6.4, -5.72, 32.98], [-5.88, -3.58, 31.37], [-6.32, -5.7, 29.8], [-5.99, -3.67, 27.98], [-6.69, -5.72, 26.53], [-2.39, 2.34, 37.77], [-2.86, 0.22, 36.28], [-2.38, 2.35, 34.59], [-2.85, 0.23, 32.98], [-2.38, 2.36, 31.38], [-2.91, 0.21, 29.85], [-2.38, 2.37, 28.35], [-2.7, 0.16, 26.61], [-6.65, 3.19, 37.77], [-7.12, 1.07, 36.28], [-6.65, 3.2, 34.59], [-7.12, 1.08, 32.98], [-6.7, 3.18, 31.38], [-7.11, 1.22, 29.58], [-6.52, 3.43, 27.87], [-7.08, 1.15, 26.73], [-9.26, 1.49, 37.77], [-9.73, -0.63, 36.28], [-9.25, 1.5, 34.59], [-9.72, -0.62, 32.98], [-9.21, 1.52, 31.37], [-9.71, -0.56, 29.83], [-9.44, 1.39, 27.84], [-9.84, -0.81, 26.63], [-0.73, -0.2, 37.77], [-6.18, 5.32, 36.28], [-0.72, -0.2, 34.59], [-6.18, 5.32, 32.98], [-0.73, -0.2, 31.4], [-6.2, 5.27, 29.85], [-0.75, -0.25, 28.31], [-6.21, 5.54, 26.3]], "relaxed_positions_A": [[-7.38, -2.75, 7.03], [-4.9, 2.05, 7.34], [-9.09, -0.21, 7.41], [-5.47, 0.1, 8.04], [-6.3, -3.98, 7.91], [-3.16, 1.66, 8.23], [-8.8, -2.08, 8.16], [-2.99, 3.58, 8.86], [-4.6, 5.89, 8.84], [-1.39, 0.98, 9.03], [-4.17, 0.93, 9.84], [-7.96, -1.76, 9.97], [-6.45, -4.09, 9.96], [-8.61, -3.8, 10.75], [-8.31, -0.02, 10.8], [-6.05, -2.17, 10.68], [-6.39, -5.97, 10.74], [-6.19, -0.27, 11.47], [-2.11, 2.05, 11.58], [-3.89, 4.78, 11.77], [-7.26, -2.86, 12.34], [-4.9, 2.05, 12.53], [-8.96, -0.26, 12.62], [-5.57, -0.0, 13.38], [-5.86, -3.82, 13.38], [-3.02, 1.66, 13.38], [-8.88, -2.16, 13.38], [-3.1, 3.56, 14.13], [-4.61, 5.88, 14.22], [-1.4, 0.96, 14.41], [-4.19, 0.96, 14.97], [-7.98, -1.77, 15.16], [-6.47, -4.08, 15.26], [-2.49, 3.82, 16.01], [-8.35, -0.0, 16.01], [-6.09, -2.16, 16.01], [-6.38, -5.98, 16.01], [-6.17, -0.26, 16.76], [-2.12, 2.05, 16.85], [-3.9, 4.78, 17.05], [-7.26, -2.86, 17.61], [-4.9, 2.05, 17.8], [-8.96, -0.26, 17.89], [-5.57, -0.0, 18.64], [-5.86, -3.82, 18.64], [-3.02, 1.66, 18.64], [-8.88, -2.16, 18.64], [-3.1, 3.56, 19.4], [-4.61, 5.88, 19.49], [-1.41, 0.95, 19.69], [-4.21, 0.94, 20.23], [-8.0, -1.82, 20.45], [-6.41, -4.09, 20.53], [-8.66, -3.72, 21.29], [-8.4, -0.07, 21.3], [-6.07, -2.18, 21.28], [-6.4, -5.97, 21.28], [-6.3, -0.27, 21.98], [-2.14, 2.14, 22.07], [-3.89, 4.82, 22.45], [-7.25, -2.88, 22.87], [-5.01, 1.96, 23.03], [-9.07, -0.24, 23.2], [-5.73, -0.04, 23.85], [-5.74, -3.62, 23.9], [-3.08, 1.68, 23.76], [-8.82, -2.11, 24.09], [-3.7, 3.29, 24.83], [-4.73, 6.15, 25.02], [-1.59, 1.05, 25.0], [-6.79, 4.9, 7.03], [-5.48, -5.59, 7.34], [-3.52, -0.21, 7.41], [-11.04, 0.1, 8.04], [-5.72, 3.66, 7.91], [-8.73, 1.66, 8.23], [-3.23, -2.08, 8.16], [-3.58, -4.06, 8.86], [-5.18, -1.75, 8.84], [-6.96, 0.98, 9.03], [-9.74, 0.93, 9.84], [-2.39, -1.76, 9.97], [-5.87, 3.55, 9.96], [-8.02, 3.84, 10.75], [-2.74, -0.02, 10.8], [-5.47, 5.47, 10.68], [-5.81, 1.67, 10.74], [-0.62, -0.27, 11.47], [-7.68, 2.05, 11.58], [-4.48, -2.86, 11.77], [-6.68, 4.78, 12.34], [-5.48, -5.59, 12.53], [-3.39, -0.26, 12.62], [-0.0, -0.0, 13.38], [-5.28, 3.82, 13.38], [-8.58, 1.66, 13.38], [-3.31, -2.16, 13.38], [-3.68, -4.08, 14.13], [-5.19, -1.77, 14.22], [-6.97, 0.96, 14.41], [-9.76, 0.96, 14.97], [-2.41, -1.77, 15.16], [-5.88, 3.56, 15.26], [-3.08, -3.82, 16.01], [-2.78, -0.0, 16.01], [-5.51, 5.48, 16.01], [-5.8, 1.66, 16.01], [-0.61, -0.26, 16.76], [-7.68, 2.05, 16.85], [-4.48, -2.86, 17.05], [-6.68, 4.78, 17.61], [-5.48, -5.59, 17.8], [-3.39, -0.26, 17.89], [-0.0, -0.0, 18.64], [-5.28, 3.82, 18.64], [-8.58, 1.66, 18.64], [-3.31, -2.16, 18.64], [-3.68, -4.08, 19.4], [-5.19, -1.77, 19.49], [-6.98, 0.95, 19.65], [-9.77, 0.94, 20.26], [-2.41, -1.8, 20.44], [-5.83, 3.56, 20.52], [-3.11, -3.73, 21.3], [-2.83, -0.05, 21.25], [-5.49, 5.48, 21.28], [-5.86, 1.65, 21.22], [-0.7, -0.25, 22.04], [-7.75, 2.1, 22.05], [-4.46, -2.78, 22.4], [-6.66, 4.75, 22.86], [-5.61, -5.63, 23.19], [-3.48, -0.21, 23.15], [-0.18, 0.05, 23.91], [-5.27, 3.8, 23.76], [-8.6, 1.68, 23.81], [-3.2, -2.05, 24.14], [-3.91, -4.15, 24.72], [-5.25, -1.7, 24.78], [-7.03, 1.01, 24.83], [-4.98, 0.66, 37.75], [-5.45, -1.46, 36.26], [-4.97, 0.67, 34.57], [-5.44, -1.45, 32.96], [-5.03, 0.64, 31.34], [-5.47, -1.45, 29.65], [-4.83, 0.67, 27.95], [-5.52, -1.49, 26.68], [-7.58, -1.04, 37.75], [-8.05, -3.16, 36.26], [-7.57, -1.03, 34.57], [-8.05, -3.15, 32.96], [-7.55, -0.96, 31.32], [-7.95, -3.12, 29.84], [-7.68, -0.98, 28.16], [-8.01, -3.04, 26.56], [-4.04, 4.91, 37.75], [-4.5, 2.79, 36.26], [-4.03, 4.91, 34.57], [-4.5, 2.79, 32.96], [-4.0, 4.9, 31.38], [-4.57, 2.72, 29.78], [-3.97, 4.9, 28.32], [-4.31, 2.83, 26.63], [-3.32, -1.89, 37.75], [-3.79, -4.01, 36.26], [-3.31, -1.88, 34.57], [-3.78, -4.0, 32.96], [-3.36, -1.92, 31.32], [-3.76, -4.16, 29.54], [-3.27, -1.88, 28.19], [-3.73, -4.07, 26.67], [-5.92, -3.59, 37.75], [-6.39, -5.71, 36.26], [-5.91, -3.58, 34.57], [-6.38, -5.7, 32.96], [-5.83, -3.57, 31.33], [-6.32, -5.72, 29.79], [-5.95, -3.66, 28.03], [-6.65, -5.6, 26.41], [-2.37, 2.36, 37.75], [-2.84, 0.24, 36.26], [-2.37, 2.37, 34.57], [-2.84, 0.24, 32.96], [-2.36, 2.38, 31.38], [-2.89, 0.25, 29.83], [-2.33, 2.4, 28.27], [-2.7, 0.23, 26.6], [-6.64, 3.21, 37.75], [-7.11, 1.09, 36.26], [-6.63, 3.22, 34.57], [-7.1, 1.09, 32.96], [-6.69, 3.19, 31.32], [-7.1, 1.22, 29.53], [-6.44, 3.48, 27.84], [-7.06, 1.18, 26.74], [-9.24, 1.51, 37.75], [-9.71, -0.61, 36.26], [-9.24, 1.52, 34.57], [-9.71, -0.61, 32.96], [-9.19, 1.54, 31.37], [-9.72, -0.53, 29.82], [-9.49, 1.38, 27.74], [-9.86, -0.83, 26.59], [-0.71, -0.19, 37.75], [-6.16, 5.33, 36.26], [-0.7, -0.18, 34.57], [-6.16, 5.34, 32.96], [-0.73, -0.19, 31.39], [-6.16, 5.31, 29.84], [-0.75, -0.24, 28.23], [-6.31, 5.55, 26.23]], "largest_force_eV_per_A": 0.033}, "notes_on_the_results": {"warnings": ["The Fermi level has reached r²SCAN's own conduction band, whose carriers hold it back, so the barriers are less sure. The edges are read just behind the relaxed atoms.", "A negative barrier's size isn't reliable, since the edges were corrected after the charge had settled, and the k-mesh misses the band's extremum. It means that there is little or no barrier, and that the other is about the gap.", "Alone, the slab of AuZn has rearranged, moving an atom of Au by 1.8 Å. Its bare levels are that slab's, and the work is measured against it."]}, "run_times": ["structure search with the learned potential PET-MAD and D3 (212 atoms): 698 s on 16 vCPUs (AMD EPYC).", "r²SCAN+rVV10 potentials and edges of a bulk crystal in our DFT code (10 atoms): 10 s on 16 vCPUs (AMD EPYC).", "HSE06 band edges of a bulk crystal in our DFT code (10 atoms): 19 s on 16 vCPUs (AMD EPYC).", "r²SCAN+rVV10 relaxation of a slab in our DFT code, 5 runs (72 to 212 atoms): 71 to 1,603 s each on 16 vCPUs (AMD EPYC, Intel Xeon).", "r²SCAN+rVV10 single point of a slab in our DFT code, 2 runs (212 atoms): 280 to 528 s each on 60 vCPUs (AMD EPYC, Intel Xeon).", "r²SCAN+rVV10 single point of a slab in our DFT code, 3 runs (72 to 140 atoms): 84 to 200 s each on 16 vCPUs (AMD EPYC, Intel Xeon)."]}